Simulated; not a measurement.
{"film": "amorphous In–Ga–Zn oxide (In:Ga:Zn = 2:1:2)", "defect": "one Cl in place of an O", "series": "Cl atoms in place of O in amorphous In–Ga–Zn oxide (In:Ga:Zn = 2:1:2), from site to site", "method": "Plane-wave PAW DFT in our DFT code, at the one k-point (¼, ¼, ¼) and at the film's own fixed lattice. r²SCAN found the structures, with the middle of a smooth cutoff at 330 eV in the searches and then at 540 eV. HSE06, DD-PBE0 and HISS are single points at those structures, at 510 eV. DD-PBE0 has 1/ε∞ = 0.265 of exact exchange, by the film's calculated ε∞, and HISS is a double range-separated hybrid. An even number of electrons was relaxed without spin, and then tested for a lower magnetic state in r²SCAN, but not in the hybrids. \"HSE06, relaxed\" is no single point, but has each structure converged again in HSE06. At each charge DFT relaxed starting structures about the site. Where a first round of those gave a form of the wanted sort, with an even number of electrons, a learned potential proposed more. The lowest form of that sort was taken, which needn't be the lowest in the cell. Where hops were searched, it then settled, step by step, into any lower minimum that it reaches with its charge kept, either over less than 0.2 eV or, if that minimum is no hop away, by a way no higher than its lowest hop. The film wasn't annealed about it. At +1 it's the ion Cl⁻ at the chosen O's site, or within 2.5 Å of it. At −1, r²SCAN searched for a form that traps two further electrons on metals, of which one lies within 4.2 Å of that site or of the ion. Where there is none, or the level (+1/−1) lies over the conduction edge, it's a shallow donor as far as this search shows, and any such trap is at most metastable. Its starts had the ion at or beside its site, so that form and level are for an ion that has had no time to diffuse away. Parting into a neutral vacancy and a distant ion is often lower, and is estimated apart, where both were calculated. That adds the vacancy's formation energy to that of the added ion that is its cell's lowest in r²SCAN, with no interaction or barrier. Charge 0 wasn't searched, since all three traps of one electron that we tested gave it to the band in a larger cell. A hop moves the defect by over 1.5 Å, or changes which anions are bonded to each other. It keeps its charge all the way, and in r²SCAN has a barrier back of at least 0.15 eV. Ways on which the charge leaves for a band weren't aimed at, and don't count. A move of under 2.5 Å counts only if the ion both loses a metal and gains one. Changing places with an O was hardly searched. A hop may only cross the void that it's in, and leaving that can take several times as much, so the lowest doesn't show how mobile it is. Its hops were aimed at places between the film's atoms. Most leave its own site vacant, though an O may move in. Those by way of a second vacancy, which may be far lower, weren't searched. A hop's barrier is r²SCAN's highest saddle over the start, with no zero-point energy or correction for images. Where it has several, those within 0.1 eV of that one were tested too, and some lower ones, as where its prefactor is large. Its rate adds the waiting time over any of them that lengthens the wait by a quarter or more in some method. An untested one may still be the slowest. A rate is along that one way, and counts no time in any minimum but the start. A hop's end may fall further. A single hop may be undone, so these aren't the activation energies of diffusion. Climbing-image nudged elastic bands (NEBs) ran towards the likeliest neighbouring minima. A saddle was sought at each hump, and any that converged was relaxed down both sides, until saddles, or NEBs with no hump, joined the two ends, or a few rounds had run. The lowest hops found are given, with each sort of end in turn. Rates are from harmonic transition-state theory with quantum modes and no thermal expansion, times Skodje and Truhlar's tunnelling factor for a parabolic barrier. A prefactor is one saddle's rate divided by exp(−barrier/kT), so it includes the zero-point energy, which the barrier leaves out. Every method's rate has r²SCAN's prefactor, in which any other mode within 15 cm⁻¹ of zero counts as 15. The modes are the whole cell's, at the lower cutoff. Structures and charges are r²SCAN's. A way that was still unjoined after a few rounds of NEBs was dropped, unless those put it under every joined hop, in which case more were run. In, Ga and Zn count as bonded to O, F or N within 2.65, 2.35 and 2.5 Å, and to Cl within 0.35 more. Two anions are bonded within 2.1 Å, or 2.3 with Cl. A metal's count of O leaves out an added O₂. Its bond to O is broken or made if it passes that length by 0.15 Å on both sides.", "film's_making": "The film is modelled by 7 cubic, periodic and stoichiometric cells of 161 atoms, with no surface and no hydrogen of their own. A learned potential cooled each from a melt, at 10 K/ps from 1,900 to 700 K, at no pressure. 1 more of this film's cells was dropped for beginning to crystallise. r²SCAN relaxed the cells to zero pressure, though a cube keeps a shear stress of about 1 GPa, and aged them: it put a vacancy (neutral, and +2) or a proton at each O, or a hydride beside each metal atom, relaxed, undid that and relaxed again, and kept any form that was over 0.04 eV lower with no O–O or metal–metal bond. A wider search can still find lower ones. A sputtered or ALD film isn't made so, and its structure may differ.", "known_errors": "At 14 sites of seven such defects in two compositions, r²SCAN's search was repeated with about twice the starts and paths. Two, of F and Cl in an O's place, found lower starts and hadn't ended. Of the others' 14 lowest barriers, eight stayed within 0.05 eV, and six fell, by 3 to 23%, so a lower hop is often missed. Converged again in cells four times as large, in r²SCAN at the lower cutoff, 13 barriers moved by 0.06 eV (root mean square; 4% of their mean), and one of them by about 20%. Another, which moves 26 atoms, didn't converge there. At the same structures, 94 r²SCAN barriers, none of them O₂'s, differed in VASP by 0.05 eV (root mean square; 4% of their mean), and the oxide ion's by 9%. Against the RPA at the same structures, 131 barriers of F, Cl, N₂ and the oxide ion differed by 8% in r²SCAN, 4% in HSE06, 5% in DD-PBE0 and 14% in HISS (root mean squares, over their mean of 1.3 eV). These defects' prefactors weren't tested, and nor was the harmonic approximation.", "lab_check": "We know of no measured barrier or rate that is surely this defect's, so these values are unchecked.", "cell": {"atoms": "In28 Ga14 Zn28 O91", "side_Å": 12.72, "film's_density_g/cm³": 6.03}, "site": "cell 4, site 117 (In2Zn2), an O that was chosen at random, apart from its cell's others", "charges": [{"charge": "+1", "start": {"it_is": "a chloride ion", "its_anions": [{"atom": "Cl", "its_metals_(and_how_many_O_each_has)": "Zn at 2.45 Å (3 O), In at 2.67 Å (5 O), In at 2.74 Å (5 O)", "Bader_charge_e": -0.66}]}, "search": "36 relaxations at neighbouring places, 32 NEBs and 16 saddles, some of which may be the same", "hops": [{"hop": "Cl moves to another place", "its_move_Å": 4.52, "its_metals": {"kept": "none", "lost": "In2Zn", "gained": "In2GaZn2"}, "from_its_site_at_the_start_and_the_end_Å": [0.5, 4.9], "an_O_ends_within_1_Å_of_where_it_was": false, "saddles_on_the_way": 3, "film's_change": {"furthest_move": "Cl by 4.52 Å", "move_over_0.5_Å": "1 Cl, 3 O and 1 Zn", "bonds_broken": "2 In–O", "bonds_made": "1 Ga–O and 2 Zn–O"}, "saddle": {"its_unstable_mode_moves_most": "Cl", "its_anions": [{"atom": "Cl", "its_metals_(and_how_many_O_each_has)": "Zn at 2.34 Å (4 O), In at 2.35 Å (4 O), Zn at 2.71 Å (4 O)", "Bader_charge_e": -0.63}], "atoms_within_3.5_Å_of_the_moving_Cl_xyz": "Cl 0.00 0.00 0.00; Zn -2.25 -0.55 -0.34; In 1.97 0.70 1.08; Zn 1.27 0.37 -2.37; O -1.84 -1.42 1.44; O 2.13 1.47 -0.95; O 1.38 -1.56 -1.98; Zn -1.34 0.02 2.56; O -2.63 1.27 -0.66; O 0.54 0.85 2.83; O -1.66 -1.44 -2.07; Ga -2.07 2.47 0.56; O -0.41 3.31 0.85", "imaginary_wavenumber_cm⁻¹": 76}, "end": {"it_is": "a chloride ion", "its_anions": [{"atom": "Cl", "its_metals_(and_how_many_O_each_has)": "Zn at 2.38 Å (4 O), In at 2.47 Å (4 O), Ga at 2.58 Å (4 O), Zn at 2.73 Å (4 O), In at 2.93 Å (6 O)", "Bader_charge_e": -0.64}]}, "end_over_the_start_eV": {"r²SCAN": 2.88, "HSE06": 2.92, "DD-PBE0": 2.91, "HISS": 3.0, "HSE06, relaxed": 2.89}, "barrier_eV": {"r²SCAN": 3.11, "HSE06": 3.05, "DD-PBE0": 3.03, "HISS": 3.02, "HSE06, relaxed": 3.05}, "barrier's_range_across_methods": {"eV": 0.09, "percent_of_their_mean": 3}, "zero-point_change_eV": 0.05, "rates": {"100 °C": {"prefactor_THz": 0.31, "log10_of_the_rate_per_second": {"r²SCAN": -30.5, "HSE06": -29.7, "DD-PBE0": -29.5, "HISS": -29.4, "HSE06, relaxed": -29.7}, "range_in_decades": 1.2}, "250 °C": {"prefactor_THz": 0.39, "log10_of_the_rate_per_second": {"r²SCAN": -18.4, "HSE06": -17.8, "DD-PBE0": -17.6, "HISS": -17.6, "HSE06, relaxed": -17.8}, "range_in_decades": 0.8}, "400 °C": {"prefactor_THz": 0.42, "log10_of_the_rate_per_second": {"r²SCAN": -11.7, "HSE06": -11.2, "DD-PBE0": -11.1, "HISS": -11.0, "HSE06, relaxed": -11.2}, "range_in_decades": 0.7}}, "notes": ["In HISS there is little or no barrier back, so the end wouldn't last."]}], "notes": ["While its hops were searched, it settled 0.14 eV under the first search's lowest form, in r²SCAN, and they start from there."]}], "note_on_the_runs": "A run of rough relaxations has up to four, with the time of all and the steps of the longest.", "run_times": ["rough r²SCAN relaxations of a search, in our DFT code, 10 runs (161 atoms): 312 to 2,355 s each on 4 vCPUs (AMD EPYC, Intel Xeon).", "rough r²SCAN bands, with their saddles and descents, in our DFT code, 32 runs (161 atoms): 152 to 4,042 s each on 4 vCPUs (AMD EPYC, AMD EPYC 9755, Intel Xeon).", "r²SCAN saddle search and single point, in our DFT code (161 atoms): 491 s on 8 vCPUs (AMD EPYC 9755).", "single points in HSE06, DD-PBE0, HISS, with the search for lower states, in our DFT code, 2 runs (161 atoms): 39 to 50 s each on one H100.", "HSE06 saddle search and single point, in our DFT code (161 atoms): 32 s on one H100.", "r²SCAN relaxation and single point, in our DFT code (161 atoms): 304 s on 8 vCPUs (AMD EPYC 9755).", "HSE06 relaxation and single point, in our DFT code (161 atoms): 29 s on one H100.", "the whole cell's rough r²SCAN force constants, by finite differences, in our DFT code, 2 runs (161 atoms): 172 to 184 s each on one H100."]}